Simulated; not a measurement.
{"formula": "La7GeN5", "space_group": "Cmcm", "property": "plasma frequency and Fermi velocity", "method": {"name": "r²SCAN", "program": "The DFT code and BoltzTraP2 26.3.1", "known_error": "In our tests on 28 metals, its plasma frequencies missed the measured ones by 13% in the median and were mostly too high, most of all in the magnets Fe and FeSn, at 1.7 and 2.6 times the measured."}, "notes": ["BoltzTraP2 interpolated the bands from 226 irreducible k-points. The sums over the Fermi surface are at 300 K, without spin–orbit coupling. The plasma frequency is Drude's, unscreened. All electrons are taken to have one mean free path λ, which isn't calculated. Correlations that make electrons heavier are left out.", "These are the figures of the magnetic order that is given, and can change much with that order."], "caution": "The crystal's structure or ground state is in some doubt; see the notes after the results.", "values": {"plasma_frequency_eV": 2.48, "rms_fermi_velocity_1e5_m_per_s": 3.96, "resistivity_times_mean_free_path_1e-16_ohm_m2": 34.0, "lowest_plasma_frequency_eV": 1.23, "highest_plasma_frequency_eV": 3.14, "resistivity_times_mean_free_path_along_best_axis_1e-16_ohm_m2": 21.7, "resistivity_times_mean_free_path_along_worst_axis_1e-16_ohm_m2": 125, "spin_polarisation_of_current_percent": -5}, "structure": {"cell": {"a": 3.821, "b": 12.557, "c": 22.869}, "sites": [["La", "4c", 0, 0.4892, 0.25], ["La", "8f", 0, 0.0846, 0.6021], ["La", "8f", 0, 0.1794, 0.1627], ["La", "8f", 0, 0.3632, 0.5313], ["Ge", "4c", 0, 0.8038, 0.25], ["N", "4a", 0, 0, 0], ["N", "8f", 0, 0.2768, 0.0716], ["N", "8f", 0, 0.4484, 0.6403]], "relaxed_in": "r²SCAN", "starting_structure": "a guess, made by putting other elements into another crystal's structure, and relaxing or resizing it with learned potentials"}, "ground_state": {"method": "r²SCAN", "program": "dft", "energy_above_hull_meV_per_atom": 8, "magnetic_order": "ferromagnetic", "kind_of_order_is_decided_in_this_method": false}, "notes_on_the_results": {"notes": ["The plasma frequency is 3.14 eV along a, 2.65 along b and 1.23 along c, with a root mean square of 2.48.", "The resistivity times λ is 21.7 × 10⁻¹⁶ Ω m² along a, 29.1 along b and 125 along c, with a harmonic mean of 34.0.", "The mean plasma frequency is 1.71 eV for the majority spin and 1.80 eV for the minority spin, which add in squares. In these sums the two spins have 0.18 and 0.14 states per eV and atom, with root-mean-square velocities of 3.63 and 4.35 × 10⁵ m/s. With one relaxation time, the current's spin polarisation is 5%, in favour of the minority spin.", "The remaining notes are on the crystal's structure and ground state.", "The magnetic order is undecided, since a rougher run with opposed spins, which are slight within the atomic spheres, ended near or below parallel spins and wasn't followed up. DFT often gives a metal weak moments that the real one lacks, so this one's may not be real."]}, "run_times": {"this_property": ["r²SCAN single point with band energies, 5 runs (26 atoms, 216 k-points, spin-polarised): from 88 s (bands at 44 k-points) to 5.0 min (bands at 320 k-points) on 16 vCPUs (AMD EPYC), summing to 15 min.", "BoltzTraP2, band interpolation and Boltzmann transport, 3 runs (26 atoms, 19 bands): from 5 s (44 irreducible k-points) to 6 s (226 irreducible k-points) on 4 vCPUs (AMD EPYC), summing to 16 s.", "Together these used 4.0 vCPU-hours."]}}